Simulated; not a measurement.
{"formula": "YZrRh", "space_group": "Pnma", "property": "orbital make-up of the electronic states", "method": {"name": "r²SCAN, with Löwdin's projections of the states", "program": "our DFT code", "known_error": "In our tests on 61 crystals, our DFT code and VASP agreed within 0.05 eV on a centre and 1 point on a share nine times in ten, but another choice of orbitals often changes a share by 10 to 60% of itself, and typically moves a centre by 0.1 eV, or by 0.3 for an early metal's d and 0.7 for a metal's p."}, "notes": ["Our DFT code projects the states on free atoms' orbitals, made orthogonal by Löwdin's method, and our own script averages over energy, so counts and shares are approximate.", "A shell's centre is the mean energy of the middle 80% of its filled states, over all its element's atoms, and its marks are the means around their 10% and 90% points. Its count includes its share of the bonds, so a formally empty shell has one too.", "Energies are from the Fermi level, and states are counted down to −12 eV, or −17 for Y 4d and Zr 4d. A shell may have gaps between its marks, so its centre is a mean and needn't be a level. Weight in a distant band can pull a mark far out, and the centre too.", "Densities of states are of both spins, and are converged to about 5%, except beside narrow peaks and in dips. Those at the Fermi level are averaged over about 0.1 eV, so beside a steep edge they take in its tail.", "The rest of the states lies in shells that aren't named, such as most elements' outer s, or in no orbital, as between the atoms. Most metals' empty p shells aren't projected on, so their neighbours' counts and shares take in part of that weight.", "The d shell of Y is wide enough to take in part of the neighbours' states, so its weight in the filled states and at the Fermi level can be too high."], "values": {"filled_shells": {"Y 4d": {"electrons_per_atom": 2.0, "centre_eV": -1.87, "lower_mark_eV": -3.5, "upper_mark_eV": -0.2}, "Zr 4d": {"electrons_per_atom": 3.0, "centre_eV": -1.97, "lower_mark_eV": -3.6, "upper_mark_eV": -0.3}, "Rh 4d": {"electrons_per_atom": 8.3, "centre_eV": -2.89, "lower_mark_eV": -3.6, "upper_mark_eV": -2.1}}, "states_at_the_fermi_level_per_eV_per_atom": 0.89, "mean_states_per_eV_per_atom_in_ranges_from_the_fermi_level": {"−1.5 to 0 eV": 0.72, "−0.3 to 0 eV": 0.88, "0 to 0.3 eV": 0.82, "0 to 1.5 eV": 0.92}, "shares_at_the_fermi_level_percent": {"Zr 4d": 41, "Y 4d": 30, "Rh 4d": 10, "the rest": 20}, "states_at_the_fermi_level_per_eV_per_atom_of_its_element": {"Y 4d": 0.79, "Zr 4d": 1.08, "Rh 4d": 0.26}}, "structure": {"cell": {"a": 7.015, "b": 4.646, "c": 8.241}, "sites": [["Y", "4c", 0.0155, 0.25, 0.1772], ["Zr", "4c", 0.1406, 0.25, 0.5799], ["Rh", "4c", 0.2729, 0.25, 0.9157]], "relaxed_in": "r²SCAN", "starting_structure": "a guess, made by putting other elements into another crystal's structure, and relaxing or resizing it with learned potentials"}, "ground_state": {"method": "r²SCAN", "program": "our DFT code", "energy_above_hull_meV_per_atom": 0, "magnetic_order": "none"}, "notes_on_the_results": {"notes": ["Within 1.5 eV of the Fermi level the density of states, per eV and atom and averaged over about 0.1 eV, is highest (1.76) at the upper end of that range. Within 1.5 eV of the Fermi level it is lowest (0.49) at −1.00 eV."]}, "run_times": {"this_property": ["Our DFT code, r²SCAN single point with density of states (12 atoms, 200 k-points, 1,120-point k-mesh for the density of states): 36 s on 16 vCPUs (AMD EPYC)."]}}